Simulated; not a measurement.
{"formula": "Tl4InSbCl12", "space_group": "P4/mmm", "property": "Bader charges", "method": {"name": "r²SCAN+rVV10, with Bader's analysis of the density", "program": "our DFT code", "known_error": "In our tests on over 100 crystals, our DFT code's and VASP's mean charges of an element differed by 0.01 e in the median, and by about 0.3 e at most, in perchlorates, where our DFT code's match a calculation with all the electrons."}, "notes": ["Sites are numbered by element in the order of the structure's list, and are given only where an element's atoms differ by 0.05 e or more.", "A Bader charge is not an oxidation state: in a salt it's usually smaller, and in an alloy it also counts how the atoms share the space.", "Our own script averages the atoms' charges, and gives any maximum of the density on a bond between two like atoms of a non-metal or metalloid to those atoms.", "The values leave out spin–orbit coupling.", "The remaining notes are on the crystal's structure and ground state.", "Without spin–orbit coupling, the gap in r²SCAN+rVV10 of a halide of Tl or Pb is typically about 10% too narrow."], "values": {"mean_charges_e": {"Tl": 0.79, "In": 1.73, "Sb": 2.34, "Cl": -0.6}, "charges_of_unlike_sites_e": {"Cl1": -0.67, "Cl2": -0.54, "Cl3": -0.66, "Cl4": -0.54}, "mean_basin_volumes_Å3": {"Tl": 30.5, "In": 13.0, "Sb": 12.1, "Cl": 28.2}}, "structure": {"cell": {"a": 6.998, "c": 9.907}, "sites": [["Tl", "4i", 0, 0.5, 0.2191], ["In", "1a", 0, 0, 0], ["Sb", "1d", 0.5, 0.5, 0.5], ["Cl", "2g", 0, 0, 0.2524], ["Cl", "2h", 0.5, 0.5, 0.2581], ["Cl", "4j", 0.254, 0.254, 0], ["Cl", "4k", 0.259, 0.259, 0.5]], "relaxed_in": "r²SCAN+rVV10", "starting_structure": "a guess, made by putting other elements into another crystal's structure, and relaxing or resizing it with learned potentials"}, "ground_state": {"method": "r²SCAN+rVV10", "program": "our DFT code", "energy_above_hull_meV_per_atom": 0, "magnetic_order": "none"}, "run_times": {"this_property": ["Our DFT code, r²SCAN+rVV10 single point with Bader charges (18 atoms, 96 k-points): 60 s on 4 vCPUs (Intel Xeon)."]}}